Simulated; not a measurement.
{"material": "Fm-3m CaO(100) on I-42m Cu₂ZnGeS₄(001)", "family": "junctions of semiconductors and insulators", "design": {"substrate": "Cu2ZnGeS4", "film": "CaO", "fit": 1}, "method": "One abrupt interface between two stoichiometric slabs in vacuum, at 0 K, with the film strained to the substrate. Indices are on the axes of each space group's standard setting. Each crystal was relaxed beforehand in r²SCAN+rVV10 in VASP. The learned potential PET-MAD ranked its faces and endings, and with D3 chose the arrangement, and but for magnetic metals and some other magnets set the film's thinning and inner displacements and each slab's far face, which DFT holds as they are. r²SCAN+rVV10 in our DFT code (PAW, 480 eV, dipole correction) relaxed up to 6 Å on each side of the interface, and the same atoms of each slab alone, for up to three pairs of endings. The values are those of the pair with the highest work of separation less the cost of its two cuts, which is the potential's less what the bare slabs gain in DFT. Band edges are those of the unstrained bulk crystals in HSE06, plus any spin–orbit shift from r²SCAN in VASP, lined up by the atoms' potentials in each slab's middle, and followed to the interface along any field there.", "check_against_measurements": {"summary": "The valence offsets were compared with published measurements on 103 pairs, whatever face was measured, and the conduction offsets on 40, many of them derived from measured gaps. They were 0.91 and 0.93 eV off (root mean square). Half of the valence offsets were within 0.38 eV, but 19 missed by over 1 eV, and the worst by 3.9 eV. Sorted afterwards, those with a face that is said to be made neutral by a partly filled plane, or with a warning of a field, did no better than predicting no change, and those with a gap of over 6 eV were about 1.2 eV off. The work and the dipole are unchecked. About a fifth of the library was added after this comparison: most of its magnets, ordered alloys and semimetals, every crystal of over 24 atoms, and those with Pr, Nd or a noble gas.", "properties": {"valence offset": {"bar": "missed, with a mean error in a change of 0.92 eV, against a bar of 0.35 and 1.76 for predicting no change", "least_change_taken_as_resolved": "0.95 eV"}, "conduction offset": {"bar": "missed, with a mean error in a change of 0.70 eV, against a bar of 0.35 and 1.42 for predicting no change", "least_change_taken_as_resolved": "0.95 eV"}}}, "warnings": ["Nothing tests how far the two crystals would react in time, or whether this interface could be grown. Other faces, endings or oxygen contents can give very different values."], "caution": "Some of these results are doubtful; see the notes after them.", "substrate": {"formula": "Cu2ZnGeS4", "space_group": "I-42m", "lattice_lengths_A": [5.262, 5.262, 10.58], "face": "(001)", "cells_in_the_ending": 1, "outer_planes_before_relaxing": "Cu, S₂ at 1.3 Å, ZnGe at 2.6 Å (the cut goes through a plane of Cu₂, and leaves it partly filled, with Cu)", "on_the_relaxed_bare_face": "each element's outermost atom lies at a depth of 0.0 Å for Cu, 0.3 Å for S, 1.6 Å for Zn and 1.7 Å for Ge", "hse06_gap_eV": 1.66, "r2scan_rvv10_gap_without_spin_orbit_coupling_eV": 0.8, "spin_orbit_coupling_included": true, "bare_ionisation_energy_eV": 5.42, "bare_electron_affinity_eV": 3.75}, "film": {"formula": "CaO", "space_group": "Fm-3m", "lattice_lengths_A": [4.793, 4.793, 4.793], "face": "(100)", "cells_in_the_ending": 1, "outer_planes_before_relaxing": "CaO, CaO at 2.4 Å", "on_the_relaxed_bare_face": "each element's outermost atom lies at a depth of 0.0 Å for Ca and 0.0 Å for O", "note": "The lattice lengths are the unstrained crystal's, and the bare levels the strained film's.", "hse06_gap_eV": 5.31, "r2scan_rvv10_gap_without_spin_orbit_coupling_eV": 4.16, "spin_orbit_coupling_included": false, "bare_ionisation_energy_eV": 5.04, "bare_electron_affinity_eV": -0.27}, "fit": "5 cells of CaO(100) on 2 of Cu₂ZnGeS₄(001), with [031] along [110], in 55.4 Å² and 160 atoms; the film is strained by −1.8% and −1.8% in the plane and +1.1% along its normal", "values": {"valence_offset_eV": -1.31, "conduction_offset_eV": 2.34, "work_of_separation_J_per_m2": 0.77, "shortest_distance_across_A": 1.98, "interface_dipole_eV": -1.68, "alignment": "straddling (type I), with the lower conduction edge in Cu₂ZnGeS₄ and the higher valence edge in Cu₂ZnGeS₄"}, "standard_errors": {}, "definitions": {"valence_offset_eV": "The film's valence edge less the substrate's.", "conduction_offset_eV": "The film's conduction edge less the substrate's.", "work_of_separation_J_per_m2": "The energy to part the interface into two relaxed slabs, with the film still strained.", "shortest_distance_across_A": "The shortest distance between an atom of the substrate and one of the film.", "interface_dipole_eV": "How far joining raises the film's levels against the substrate's, from where a common vacuum level puts them."}, "search": ["the learned potential PET-MAD, with D3's dispersion, relaxed 32 placings, and has a work of separation of 0.83 J/m² for this one", "Cu₂ZnGeS₄ ends, before relaxing and in one cell of its face, in Cu, S₂ at 1.3 Å, ZnGe at 2.6 Å (the cut goes through a plane of Cu₂, and leaves it partly filled, with Cu)", "CaO ends, before relaxing and in one cell of its face, in CaO, CaO at 2.4 Å"], "other_endings": [], "bonding": "shortest distance across 1.98 Å (O–Cu, the film's atom first); contacts within 1.17 times their covalent radii and 0.7 Å of both atoms' shortest: O–Cu 3.6 per nm² at 1.98 Å, Ca–S 3.6 per nm² at 2.98 Å", "structure": {"cell_A": [[5.262, 5.262, 0.0], [-5.262, 5.262, 0.0], [0.0, 0.0, 57.6]], "symbols": "Cu S S Zn Ge S S Cu Cu S S Zn Ge S S Cu Cu S S Zn Ge S S Cu Cu S S Zn Ge S S Cu Cu S S Zn Ge S S Cu Cu S S Zn Ge S S Cu Cu S S Zn Ge S S Cu Cu S S Zn Ge S S Cu Cu S S Zn Ge S S Cu Cu S S Zn Ge S S Cu Ca O Ca O Ca O Ca O Ca O Ca O Ca O Ca O Ca O Ca O Ca O Ca O Ca O Ca O Ca O Ca O Ca O Ca O Ca O Ca O Ca O Ca O Ca O Ca O Ca O Ca O Ca O Ca O Ca O Ca O Ca O Ca O Ca O Ca O Ca O Ca O Ca O Ca O Ca O Ca O", "substrate_atoms": 80, "positions_from_the_learned_potential_A": [[-2.64, 5.27, 6.82], [1.22, 1.54, 7.08], [-1.23, 9.0, 7.08], [-0.0, 0.0, 8.41], [2.63, 2.63, 8.45], [1.36, 3.93, 9.81], [-1.36, 6.61, 9.81], [0.0, 2.63, 11.08], [-2.63, 5.27, 11.11], [3.99, 3.99, 12.4], [1.28, 1.28, 12.4], [2.63, 2.63, 13.75], [0.0, 0.0, 13.75], [-1.28, 6.54, 15.1], [1.28, 3.99, 15.1], [-2.63, 5.26, 16.4], [0.0, 2.63, 16.4], [1.36, 1.36, 17.69], [3.91, 3.91, 17.69], [0.0, 0.0, 19.04], [2.63, 2.63, 19.04], [1.36, 3.91, 20.39], [-1.36, 6.62, 20.39], [0.0, 2.63, 21.69], [-2.63, 5.26, 21.69], [3.99, 3.99, 22.98], [1.28, 1.28, 22.98], [2.63, 2.63, 24.33], [0.0, 0.0, 24.33], [-1.28, 6.54, 25.68], [1.28, 3.99, 25.68], [-2.6, 5.24, 26.97], [-0.03, 2.66, 26.98], [-3.9, 6.62, 28.22], [-1.35, 9.15, 28.22], [0.01, 10.51, 29.56], [-2.63, 7.89, 29.56], [1.45, 3.87, 30.99], [-1.44, 6.65, 31.0], [3.23, 4.92, 31.87], [2.62, 5.27, 6.82], [1.22, 6.8, 7.08], [-1.23, 3.74, 7.08], [-0.0, 5.27, 8.41], [-2.63, 2.63, 8.45], [-3.9, 3.93, 9.81], [3.9, 6.61, 9.81], [0.0, 7.89, 11.08], [2.63, 5.27, 11.11], [-1.28, 3.99, 12.4], [1.28, 6.54, 12.4], [-2.63, 2.63, 13.75], [0.0, 5.26, 13.75], [-1.28, 1.28, 15.1], [-3.99, 3.99, 15.1], [2.63, 5.26, 16.4], [0.0, 7.89, 16.4], [1.36, 6.62, 17.69], [-1.36, 3.91, 17.69], [0.0, 5.26, 19.04], [-2.63, 2.63, 19.04], [-3.91, 3.91, 20.39], [-1.36, 1.36, 20.39], [0.0, 7.89, 21.69], [2.63, 5.26, 21.69], [-1.28, 3.99, 22.98], [1.28, 6.54, 22.98], [-2.63, 2.63, 24.33], [0.0, 5.26, 24.33], [-1.28, 1.28, 25.68], [-3.99, 3.99, 25.68], [2.62, 5.27, 26.97], [0.04, 7.85, 26.98], [1.36, 6.58, 28.32], [-1.35, 3.93, 28.33], [0.0, 5.26, 29.73], [2.64, 7.88, 29.64], [1.2, 9.02, 30.93], [-1.18, 1.48, 30.93], [-3.21, 5.57, 31.88], [2.65, 7.87, 50.78], [-0.5, 1.55, 50.74], [-0.5, 1.56, 48.39], [2.66, 7.87, 48.37], [2.65, 7.87, 45.98], [-0.5, 1.56, 45.98], [-0.5, 1.56, 43.55], [2.65, 7.87, 43.55], [2.65, 7.87, 41.13], [-0.5, 1.56, 41.13], [-0.5, 1.56, 38.7], [2.65, 7.87, 38.7], [2.65, 7.87, 36.31], [-0.5, 1.53, 36.28], [-0.53, 1.62, 33.81], [2.65, 7.87, 34.04], [-3.66, 5.77, 50.78], [-1.56, 4.71, 50.74], [-1.56, 4.71, 48.39], [-3.66, 5.76, 48.37], [-3.66, 5.76, 45.98], [-1.56, 4.71, 45.98], [-1.56, 4.71, 43.55], [-3.66, 5.76, 43.55], [-3.66, 5.76, 41.13], [-1.56, 4.71, 41.13], [-1.56, 4.71, 38.7], [-3.66, 5.76, 38.7], [-3.67, 5.77, 36.26], [-1.57, 4.72, 36.32], [-1.49, 4.68, 33.95], [-3.67, 5.77, 33.81], [-0.5, 6.82, 50.78], [1.6, 5.76, 50.74], [1.6, 5.76, 48.39], [-0.5, 6.82, 48.37], [-0.5, 6.82, 45.98], [1.6, 5.76, 45.98], [1.6, 5.76, 43.55], [-0.5, 6.82, 43.55], [-0.5, 6.82, 41.13], [1.6, 5.76, 41.13], [1.6, 5.76, 38.7], [-0.5, 6.82, 38.7], [-0.51, 6.83, 36.32], [1.62, 5.76, 36.32], [1.54, 5.8, 33.95], [-0.51, 6.81, 34.05], [3.71, 4.71, 50.78], [0.55, 8.92, 50.74], [0.55, 8.92, 48.39], [3.71, 4.71, 48.37], [3.71, 4.71, 45.98], [0.55, 8.92, 45.98], [0.55, 8.92, 43.55], [3.71, 4.71, 43.55], [3.71, 4.71, 41.13], [0.55, 8.92, 41.13], [0.55, 8.92, 38.7], [3.71, 4.71, 38.7], [3.71, 4.71, 36.27], [0.54, 8.95, 36.28], [0.57, 8.85, 33.81], [3.71, 4.71, 33.8], [0.55, 3.66, 50.78], [-2.61, 7.87, 50.74], [-2.61, 7.87, 48.39], [0.55, 3.66, 48.37], [0.55, 3.66, 45.98], [-2.61, 7.87, 45.98], [-2.61, 7.87, 43.55], [0.55, 3.66, 43.55], [0.55, 3.66, 41.13], [-2.61, 7.87, 41.13], [-2.61, 7.87, 38.7], [0.55, 3.66, 38.7], [0.56, 3.65, 36.32], [-2.61, 7.87, 36.28], [-2.61, 7.87, 33.8], [0.55, 3.67, 34.05]], "relaxed_positions_A": [[-2.64, 5.27, 6.82], [1.22, 1.54, 7.08], [-1.23, 9.0, 7.08], [-0.0, 0.0, 8.41], [2.63, 2.63, 8.45], [1.36, 3.93, 9.81], [-1.36, 6.61, 9.81], [0.0, 2.63, 11.08], [-2.63, 5.27, 11.11], [3.99, 3.99, 12.4], [1.28, 1.28, 12.4], [2.63, 2.63, 13.75], [0.0, 0.0, 13.75], [-1.28, 6.54, 15.1], [1.28, 3.99, 15.1], [-2.63, 5.26, 16.4], [0.0, 2.63, 16.4], [1.36, 1.36, 17.69], [3.91, 3.91, 17.69], [0.0, 0.0, 19.04], [2.63, 2.63, 19.04], [1.36, 3.91, 20.39], [-1.36, 6.62, 20.39], [0.0, 2.63, 21.69], [-2.63, 5.26, 21.69], [3.99, 3.99, 22.98], [1.28, 1.28, 22.98], [2.63, 2.63, 24.33], [0.0, 0.0, 24.33], [-1.28, 6.54, 25.68], [1.28, 3.99, 25.68], [-2.62, 5.25, 26.97], [-0.03, 2.67, 26.98], [-3.91, 6.63, 28.22], [-1.34, 9.15, 28.22], [0.0, 10.52, 29.55], [-2.63, 7.89, 29.57], [1.45, 3.86, 31.02], [-1.44, 6.66, 31.02], [3.23, 4.92, 31.89], [2.62, 5.27, 6.82], [1.22, 6.8, 7.08], [-1.23, 3.74, 7.08], [-0.0, 5.27, 8.41], [-2.63, 2.63, 8.45], [-3.9, 3.93, 9.81], [3.9, 6.61, 9.81], [0.0, 7.89, 11.08], [2.63, 5.27, 11.11], [-1.28, 3.99, 12.4], [1.28, 6.54, 12.4], [-2.63, 2.63, 13.75], [0.0, 5.26, 13.75], [-1.28, 1.28, 15.1], [-3.99, 3.99, 15.1], [2.63, 5.26, 16.4], [0.0, 7.89, 16.4], [1.36, 6.62, 17.69], [-1.36, 3.91, 17.69], [0.0, 5.26, 19.04], [-2.63, 2.63, 19.04], [-3.91, 3.91, 20.39], [-1.36, 1.36, 20.39], [0.0, 7.89, 21.69], [2.63, 5.26, 21.69], [-1.28, 3.99, 22.98], [1.28, 6.54, 22.98], [-2.63, 2.63, 24.33], [0.0, 5.26, 24.33], [-1.28, 1.28, 25.68], [-3.99, 3.99, 25.68], [2.62, 5.27, 26.97], [0.04, 7.85, 26.98], [1.36, 6.58, 28.32], [-1.35, 3.94, 28.32], [0.01, 5.26, 29.74], [2.64, 7.89, 29.63], [1.2, 9.04, 30.93], [-1.19, 1.47, 30.94], [-3.21, 5.58, 31.89], [2.65, 7.87, 50.81], [-0.51, 1.56, 50.77], [-0.51, 1.56, 48.42], [2.65, 7.87, 48.4], [2.65, 7.87, 46.01], [-0.51, 1.56, 46.01], [-0.51, 1.56, 43.58], [2.65, 7.87, 43.58], [2.65, 7.87, 41.16], [-0.51, 1.56, 41.16], [-0.51, 1.56, 38.73], [2.65, 7.87, 38.73], [2.65, 7.87, 36.34], [-0.5, 1.53, 36.3], [-0.54, 1.63, 33.84], [2.65, 7.87, 34.06], [-3.67, 5.77, 50.81], [-1.56, 4.72, 50.77], [-1.56, 4.72, 48.42], [-3.67, 5.77, 48.4], [-3.67, 5.77, 46.01], [-1.56, 4.72, 46.01], [-1.56, 4.72, 43.58], [-3.67, 5.77, 43.58], [-3.67, 5.77, 41.16], [-1.56, 4.72, 41.16], [-1.56, 4.72, 38.73], [-3.67, 5.77, 38.73], [-3.67, 5.77, 36.3], [-1.57, 4.72, 36.34], [-1.49, 4.68, 33.98], [-3.67, 5.78, 33.81], [-0.51, 6.82, 50.81], [1.6, 5.77, 50.77], [1.6, 5.77, 48.42], [-0.51, 6.82, 48.4], [-0.51, 6.82, 46.01], [1.6, 5.77, 46.01], [1.6, 5.77, 43.58], [-0.51, 6.82, 43.58], [-0.51, 6.82, 41.16], [1.6, 5.77, 41.16], [1.6, 5.77, 38.73], [-0.51, 6.82, 38.73], [-0.52, 6.83, 36.35], [1.61, 5.76, 36.34], [1.53, 5.8, 33.98], [-0.51, 6.81, 34.08], [3.7, 4.72, 50.81], [0.54, 8.93, 50.77], [0.54, 8.93, 48.42], [3.7, 4.72, 48.4], [3.7, 4.72, 46.01], [0.54, 8.93, 46.01], [0.54, 8.93, 43.58], [3.7, 4.72, 43.58], [3.7, 4.72, 41.16], [0.54, 8.93, 41.16], [0.54, 8.93, 38.73], [3.7, 4.72, 38.73], [3.71, 4.71, 36.3], [0.54, 8.95, 36.3], [0.57, 8.86, 33.84], [3.7, 4.71, 33.8], [0.54, 3.66, 50.81], [-2.61, 7.87, 50.77], [-2.61, 7.87, 48.42], [0.54, 3.66, 48.4], [0.54, 3.66, 46.01], [-2.61, 7.87, 46.01], [-2.61, 7.87, 43.58], [0.54, 3.66, 43.58], [0.54, 3.66, 41.16], [-2.61, 7.87, 41.16], [-2.61, 7.87, 38.73], [0.54, 3.66, 38.73], [0.55, 3.65, 36.35], [-2.61, 7.87, 36.3], [-2.61, 7.87, 33.84], [0.54, 3.67, 34.08]], "largest_force_eV_per_A": 0.056}, "notes_on_the_results": {"known_limit": "Our DFT code often warns that a k-mesh, which is shifted off Γ, lacks the crystal's symmetry. For 107 bulk crystals with that warning, the HSE06 gaps were within 0.1 eV of VASP's. Its effect on the slabs is untested. ", "warnings": ["Cu₂ZnGeS₄'s bare levels, and so the dipole, are those of its partly filled plane, and may be far from a real surface's. So may the line-up, where the crystals hardly bond."]}, "run_times": ["structure search with the learned potential PET-MAD and D3 (160 atoms): 462 s on 16 vCPUs (AMD EPYC).", "r²SCAN+rVV10 potentials and edges of a bulk crystal in our DFT code, 2 runs (2 to 8 atoms): 4 to 7 s each on 16 vCPUs (AMD EPYC).", "HSE06 band edges of a bulk crystal in our DFT code, 2 runs (2 to 8 atoms): 9 to 18 s each on 16 vCPUs (AMD EPYC).", "r²SCAN+rVV10 relaxation of a slab in our DFT code, 3 runs (80 to 160 atoms): 47 to 584 s each on 16 vCPUs (AMD EPYC, Intel Xeon).", "r²SCAN+rVV10 single point of a slab in our DFT code, 3 runs (80 to 160 atoms): 59 to 723 s each on 16 vCPUs (AMD EPYC)."]}